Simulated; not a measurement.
{"series": "The coherent twin boundary on (1 1 2) in bcc W, by normal strain", "what_changes": "the normal strain", "about": "These values are gathered from the members' own records, and the series may have further members that aren't given here. A pair of members is compared in the methods that have both. The methods disagree on it if two put it in opposite orders, each by more than any stated margin, and it's otherwise too close to tell if one is within that margin. Signs are counted likewise. A percentage is null where the mean size is within the margin. Agreement between methods doesn't show that they're right.", "quantities": [{"quantity": "the fault's energy, in mJ/m²", "methods_and_checks": [{"for": ["−3% of normal strain", "+3% of normal strain"], "about": "r²SCAN relaxed a member in the DFT code, with plane waves and PAW, and any other functional is a single point on that structure, scaled to its own volume but for HSE06 and TASK. The strain lies along the normal, with the plane's lattice held, and the crystal free to shear. Every functional's energy is at r²SCAN's constant normal stress, and counts the work done against that, which is most of the strain's effect, so their agreement on it says little. Boundaries of this sort haven't been checked against measurements. The effect of strain or of carriers hasn't been checked against measurements."}, {"for": ["none"], "about": "r²SCAN relaxed a member in the DFT code, with plane waves and PAW, and any other functional is a single point on that structure, scaled to its own volume but for HSE06 and TASK. Boundaries of this sort haven't been checked against measurements."}], "members": [{"member": "−3% of normal strain", "r2SCAN": 978.0, "PBEsol": 893.0, "RPBE": 859.0, "LDA": 879.0}, {"member": "none", "r2SCAN": 827.0, "PBEsol": 741.0, "RPBE": 704.0, "LDA": 731.0}, {"member": "+3% of normal strain", "r2SCAN": 681.0, "PBEsol": 599.0, "RPBE": 556.0, "LDA": 592.0}], "agreement": {"margin": 2.0, "all methods": {"on_each_member's_sign": {"agree": 3, "disagree": 0}, "on_each_pair's_order": {"agree": 3, "disagree": 0}}, "PBEsol against r2SCAN": {"on_each_member's_sign": {"agree": 3, "disagree": 0}, "on_each_pair's_order": {"agree": 3, "disagree": 0}, "mean_difference": -84.3, "mean_absolute_difference_as_percent_of_the_mean_size": 10.2, "mean_absolute_difference_in_changes_between_members_as_percent_of_their_mean_size": 1.3}, "RPBE against r2SCAN": {"on_each_member's_sign": {"agree": 3, "disagree": 0}, "on_each_pair's_order": {"agree": 3, "disagree": 0}, "mean_difference": -122.0, "mean_absolute_difference_as_percent_of_the_mean_size": 14.8, "mean_absolute_difference_in_changes_between_members_as_percent_of_their_mean_size": 2.0}, "LDA against r2SCAN": {"on_each_member's_sign": {"agree": 3, "disagree": 0}, "on_each_pair's_order": {"agree": 3, "disagree": 0}, "mean_difference": -94.7, "mean_absolute_difference_as_percent_of_the_mean_size": 11.4, "mean_absolute_difference_in_changes_between_members_as_percent_of_their_mean_size": 3.4}}}]}